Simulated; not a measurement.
{"formula": "Gd2ZnO4", "space_group": "C2/m", "property": "effective masses", "method": {"name": "r²SCAN without spin–orbit coupling or phonons, as the bare bands' conductivity masses, averaged over each edge's carriers at 300 K", "program": "The DFT code and BoltzTraP2 26.3.1", "known_error": "We have no test on magnets, whose masses depend strongly on the functional."}, "notes": ["A carrier's mass is the harmonic mean over directions.", "The distance to the next band is the least at one k-point, among the states within 0.1 eV of the edge.", "Spin–orbit coupling on its heavy atoms can change the masses markedly.", "The moments are held in their order, which a real crystal may have lost at 300 K. Another order, even of nearly the same energy, can halve or double a heavy mass.", "The remaining notes are on the crystal's structure and ground state.", "The gap in r²SCAN is typically 20 to 30% too narrow, by our tests.", "r²SCAN can choose the wrong magnetic order, or give one to a crystal that really has none."], "caution": "The crystal's structure or ground state is in some doubt; see the notes after the results.", "structure": {"cell": {"a": 13.507, "b": 3.605, "c": 9.823, "beta": 120.53}, "sites": [["Gd", "4i", 0.1136, 0, 0.4515], ["Gd", "4i", 0.3444, 0, 0.1867], ["Zn", "4i", 0.3458, 0, 0.7865], ["O", "4i", 0.0796, 0, 0.6546], ["O", "4i", 0.2551, 0, 0.3655], ["O", "4i", 0.2966, 0, 0.9298], ["O", "4i", 0.4525, 0, 0.7212]], "relaxed_in": "r²SCAN", "starting_structure": "a guess, made by putting other elements into another crystal's structure, and relaxing or resizing it with learned potentials"}, "values": {"electron_mass_mₑ": 0.56, "electron_masses_by_direction_mₑ": {"along b": 0.53, "at 6° from c": 0.54, "at 6° from the normal to the bc plane": 0.62}, "electron_density_of_states_mass_mₑ": 0.55, "effective_density_of_conduction_states_at_300_K_per_cm3": 1e+19, "distance_to_the_next_conduction_band_of_its_spin_eV": 0.76, "hole_mass_mₑ": 2.7, "hole_masses_by_direction_mₑ": {"along a": 1.4, "along b": 3.1, "normal to the ab plane": 16}, "hole_density_of_states_mass_mₑ": 4.0, "effective_density_of_valence_states_at_300_K_per_cm3": 2e+20, "distance_to_the_next_valence_band_of_its_spin_eV": 0.02}, "ground_state": {"method": "r²SCAN", "program": "dft", "energy_above_hull_meV_per_atom": 53, "magnetic_order": "antiferromagnetic", "kind_of_order_is_decided_in_this_method": false}, "notes_on_the_results": {"notes": ["The magnetic cell is twice as large as the crystal's primitive cell. That folds the bands, so the next band can be the same one, brought from another wavevector.", "The remaining notes are on the crystal's structure and ground state.", "The magnetic order is undecided, since the lowest states are too close to rank with confidence."]}, "run_times": {"this_property": ["r²SCAN single point with band energies, 9 runs (28 atoms, 100 k-points, spin-polarised): from 18 s (bands at 1 k-point) to 90 s (bands at 160 k-points) on 16 vCPUs (AMD EPYC), summing to 8.6 min.", "BoltzTraP2, band interpolation and Boltzmann transport (28 atoms, 22 bands, 500 irreducible k-points): 24 s on 4 vCPUs (AMD EPYC).", "Together these used 2.3 vCPU-hours."]}}